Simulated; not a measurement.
{"formula": "Ta5Mn6Al", "space_group": "Immm", "property": "Bader charges", "method": {"name": "r²SCAN, with Bader's analysis of the density", "program": "our DFT code", "known_error": "In our tests on over 100 crystals, our DFT code's and VASP's mean charges of an element differed by 0.01 e in the median, and by about 0.3 e at most, in perchlorates, where our DFT code's match a calculation with all the electrons."}, "notes": ["Sites are numbered by element in the order of the structure's list, and are given only where an element's atoms differ by 0.05 e or more.", "A Bader charge is not an oxidation state: in a salt it's usually smaller, and in an alloy it also counts how the atoms share the space.", "Our own script averages the atoms' charges, and gives any maximum of the density on a bond between two like atoms of a non-metal or metalloid to those atoms.", "Electrons between the atoms, as in an electride, count as an atom's unless the density has a maximum there.", "The values leave out spin–orbit coupling.", "The remaining notes are on the crystal's structure and ground state.", "r²SCAN can give a metal moments that are too large, or that the real one lacks, and can choose the wrong order."], "values": {"mean_charges_e": {"Ta": 0.73, "Mn": -0.81, "Al": 1.18}, "charges_of_unlike_sites_e": {"Ta1": 0.72, "Ta2": 0.71, "Ta3": 0.77, "Mn1": -0.87, "Mn2": -0.78}, "mean_basin_volumes_Å3": {"Ta": 14.4, "Mn": 14.2, "Al": 8.7}}, "structure": {"cell": {"a": 4.274, "b": 6.053, "c": 12.856}, "sites": [["Ta", "2a", 0, 0, 0], ["Ta", "4i", 0, 0, 0.3399], ["Ta", "4j", 0.5, 0, 0.1693], ["Mn", "4h", 0, 0.2564, 0.5], ["Mn", "8l", 0, 0.248, 0.1675], ["Al", "2d", 0.5, 0, 0.5]], "relaxed_in": "r²SCAN", "starting_structure": "a guess, made by putting other elements into another crystal's structure, and relaxing or resizing it with learned potentials"}, "ground_state": {"method": "r²SCAN", "program": "our DFT code", "energy_above_hull_meV_per_atom": 55, "magnetic_order": "ferromagnetic"}, "run_times": {"this_property": ["Our DFT code, r²SCAN single point with Bader charges (12 atoms, 540 k-points, spin-polarised): 63 s on 16 vCPUs (AMD EPYC)."]}}